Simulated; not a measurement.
{"series": "On Mo(110) with an adatom, one Mo atom takes one HCOO after another", "what_changes": "their number", "about": "These values are gathered from the members' own records, and the series may have further members that aren't given here. A pair of members is compared in the methods that have both. The methods disagree on it if two put it in opposite orders, each by more than any stated margin, and it's otherwise too close to tell if one is within that margin. Signs are counted likewise. A percentage is null where the mean size is within the margin. Agreement between methods doesn't show that they're right.", "quantities": [{"quantity": "the energy to take up the last ligand from its acid, in eV", "methods_and_checks": ["A model of a step in thermal atomic layer etching. Materials and reagents are varied systematically, so this pair needn't be a known or workable etch. Each value is the energy of its equation's right side less the left, so a large positive one is a very unfavourable step. What isn't in square brackets is a gas. Each gas is the one written molecule, though some would condense or form dimers, as those of Al and Ga do strongly. Plane-wave PAW DFT, with no zero-point terms. Learned potentials proposed the structures, r²SCAN+rVV10 converged them, and any other method is a single point on those. RPBE has no dispersion term, so can put a state that dispersion binds, as it does a large adsorbed molecule, far too high. This sort of step hasn't been checked against measurements on surfaces."], "members": [{"member": "1", "note": "[surface] + HCOOH → [Mo with 1 HCOO] + 0.5 H₂. A ligand's carbon atoms bond to the terrace.", "r²SCAN+rVV10": -2.4, "rev-vdW-DF2": -2.14, "RPBE": -1.23}, {"member": "2", "note": "[Mo with 1 HCOO] + HCOOH → [Mo with 2 HCOO] + 0.5 H₂. A ligand's carbon atoms bond to the terrace. The surface has reduced one HCOO or more, by their Bader charges. By a learned potential, the surface with 2 HCOO on its Mo atom is metastable by about 0.8 eV.", "r²SCAN+rVV10": -2.58, "rev-vdW-DF2": -2.38, "RPBE": -1.43}, {"member": "3", "note": "[Mo with 2 HCOO] + HCOOH → [Mo with 3 HCOO] + 0.5 H₂. A ligand's carbon atoms bond to the terrace. The surface has reduced one HCOO or more, by their Bader charges. By a learned potential, the surface with 3 HCOO on its Mo atom is metastable by about 1.3 eV.", "r²SCAN+rVV10": -1.82, "rev-vdW-DF2": -1.6, "RPBE": -0.74}], "agreement": {"margin": 0.03, "all methods but RPBE": {"on_each_member's_sign": {"agree": 3, "disagree": 0}, "on_each_pair's_order": {"agree": 3, "disagree": 0}}, "all methods": {"on_each_member's_sign": {"agree": 3, "disagree": 0}, "on_each_pair's_order": {"agree": 3, "disagree": 0}}, "rev-vdW-DF2 against r²SCAN+rVV10": {"on_each_member's_sign": {"agree": 3, "disagree": 0}, "on_each_pair's_order": {"agree": 3, "disagree": 0}, "mean_difference": 0.227, "mean_absolute_difference_as_percent_of_the_mean_size": 10.0, "mean_absolute_difference_in_changes_between_members_as_percent_of_their_mean_size": 7.9}, "RPBE against r²SCAN+rVV10": {"on_each_member's_sign": {"agree": 3, "disagree": 0}, "on_each_pair's_order": {"agree": 3, "disagree": 0}, "mean_difference": 1.13, "mean_absolute_difference_as_percent_of_the_mean_size": 50.0, "mean_absolute_difference_in_changes_between_members_as_percent_of_their_mean_size": 11.8}}}, {"quantity": "the energy for the atom to leave with its ligands, in eV", "methods_and_checks": ["A model of a step in thermal atomic layer etching. Materials and reagents are varied systematically, so this pair needn't be a known or workable etch. Each value is the energy of its equation's right side less the left, so a large positive one is a very unfavourable step. What isn't in square brackets is a gas. Each gas is the one written molecule, though some would condense or form dimers, as those of Al and Ga do strongly. Plane-wave PAW DFT, with no zero-point terms. Learned potentials proposed the structures, r²SCAN+rVV10 converged them, and any other method is a single point on those. RPBE has no dispersion term, so can put a state that dispersion binds, as it does a large adsorbed molecule, far too high. This sort of step hasn't been checked against measurements on surfaces."], "members": [{"member": "1", "note": "[Mo with 1 HCOO] → [flat surface] + Mo(HCOO). A ligand's carbon atoms bond to the terrace.", "r²SCAN+rVV10": 6.4, "rev-vdW-DF2": 6.86, "RPBE": 5.19}, {"member": "2", "note": "[Mo with 2 HCOO] → [flat surface] + Mo(HCOO)₂. A ligand's carbon atoms bond to the terrace. The surface has reduced one HCOO or more, by their Bader charges. By a learned potential, the surface with 2 HCOO on its Mo atom is metastable by about 0.8 eV.", "r²SCAN+rVV10": 6.17, "rev-vdW-DF2": 6.42, "RPBE": 4.17}, {"member": "3", "note": "[Mo with 3 HCOO] → [flat surface] + Mo(HCOO)₃. A ligand's carbon atoms bond to the terrace. The surface has reduced one HCOO or more, by their Bader charges. By a learned potential, the surface with 3 HCOO on its Mo atom is metastable by about 1.3 eV.", "r²SCAN+rVV10": 6.28, "rev-vdW-DF2": 6.3, "RPBE": 3.64}], "agreement": {"margin": 0.03, "all methods but RPBE": {"on_each_member's_sign": {"agree": 3, "disagree": 0}, "on_each_pair's_order": {"agree": 2, "disagree": 1}}, "all methods": {"on_each_member's_sign": {"agree": 3, "disagree": 0}, "on_each_pair's_order": {"agree": 2, "disagree": 1}}, "rev-vdW-DF2 against r²SCAN+rVV10": {"on_each_member's_sign": {"agree": 3, "disagree": 0}, "on_each_pair's_order": {"agree": 2, "disagree": 1}, "mean_difference": 0.243, "mean_absolute_difference_as_percent_of_the_mean_size": 3.9, "mean_absolute_difference_in_changes_between_members_as_percent_of_their_mean_size": 191.3}, "RPBE against r²SCAN+rVV10": {"on_each_member's_sign": {"agree": 3, "disagree": 0}, "on_each_pair's_order": {"agree": 2, "disagree": 1}, "mean_difference": -1.95, "mean_absolute_difference_as_percent_of_the_mean_size": 31.0, "mean_absolute_difference_in_changes_between_members_as_percent_of_their_mean_size": 621.7}}}, {"quantity": "the energy of the whole removal from this site, in eV", "methods_and_checks": ["A model of a step in thermal atomic layer etching. Materials and reagents are varied systematically, so this pair needn't be a known or workable etch. Each value is the energy of its equation's right side less the left, so a large positive one is a very unfavourable step. What isn't in square brackets is a gas. Each gas is the one written molecule, though some would condense or form dimers, as those of Al and Ga do strongly. Plane-wave PAW DFT, with no zero-point terms. Learned potentials proposed the structures, r²SCAN+rVV10 converged them, and any other method is a single point on those. RPBE has no dispersion term, so can put a state that dispersion binds, as it does a large adsorbed molecule, far too high. This sort of step hasn't been checked against measurements on surfaces."], "members": [{"member": "1", "note": "[surface] + HCOOH → [flat surface] + Mo(HCOO) + 0.5 H₂.", "r²SCAN+rVV10": 4.01, "rev-vdW-DF2": 4.73, "RPBE": 3.96}, {"member": "2", "note": "[surface] + 2 HCOOH → [flat surface] + Mo(HCOO)₂ + H₂.", "r²SCAN+rVV10": 1.2, "rev-vdW-DF2": 1.9, "RPBE": 1.51}, {"member": "3", "note": "[surface] + 3 HCOOH → [flat surface] + Mo(HCOO)₃ + 1.5 H₂.", "r²SCAN+rVV10": -0.52, "rev-vdW-DF2": 0.19, "RPBE": 0.23}], "agreement": {"margin": 0.03, "all methods but RPBE": {"on_each_member's_sign": {"agree": 2, "disagree": 1}, "on_each_pair's_order": {"agree": 3, "disagree": 0}}, "all methods": {"on_each_member's_sign": {"agree": 2, "disagree": 1}, "on_each_pair's_order": {"agree": 3, "disagree": 0}}, "rev-vdW-DF2 against r²SCAN+rVV10": {"on_each_member's_sign": {"agree": 2, "disagree": 1}, "on_each_pair's_order": {"agree": 3, "disagree": 0}, "mean_difference": 0.71, "mean_absolute_difference_as_percent_of_the_mean_size": 37.2, "mean_absolute_difference_in_changes_between_members_as_percent_of_their_mean_size": 0.4}, "RPBE against r²SCAN+rVV10": {"on_each_member's_sign": {"agree": 2, "disagree": 1}, "on_each_pair's_order": {"agree": 3, "disagree": 0}, "mean_difference": 0.337, "mean_absolute_difference_as_percent_of_the_mean_size": 19.4, "mean_absolute_difference_in_changes_between_members_as_percent_of_their_mean_size": 17.7}}}, {"quantity": "the energy of the whole removal from the bulk crystal, in eV", "methods_and_checks": ["A model of a step in thermal atomic layer etching. Materials and reagents are varied systematically, so this pair needn't be a known or workable etch. Each value is the energy of its equation's right side less the left, so a large positive one is a very unfavourable step. What isn't in square brackets is a gas. Each gas is the one written molecule, though some would condense or form dimers, as those of Al and Ga do strongly. Plane-wave PAW DFT, with no zero-point terms. Learned potentials proposed the structures, r²SCAN+rVV10 converged them, and any other method is a single point on those. RPBE has no dispersion term, so can put a state that dispersion binds, as it does a large adsorbed molecule, far too high. This sort of step hasn't been checked against measurements on surfaces."], "members": [{"member": "1", "note": "[Mo's share of the crystal] + HCOOH → Mo(HCOO) + 0.5 H₂.", "r²SCAN+rVV10": 4.94, "rev-vdW-DF2": 5.61, "RPBE": 4.73}, {"member": "2", "note": "[Mo's share of the crystal] + 2 HCOOH → Mo(HCOO)₂ + H₂.", "r²SCAN+rVV10": 2.13, "rev-vdW-DF2": 2.78, "RPBE": 2.28}, {"member": "3", "note": "[Mo's share of the crystal] + 3 HCOOH → Mo(HCOO)₃ + 1.5 H₂.", "r²SCAN+rVV10": 0.42, "rev-vdW-DF2": 1.07, "RPBE": 1.0}], "agreement": {"margin": 0.03, "all methods but RPBE": {"on_each_member's_sign": {"agree": 3, "disagree": 0}, "on_each_pair's_order": {"agree": 3, "disagree": 0}}, "all methods": {"on_each_member's_sign": {"agree": 3, "disagree": 0}, "on_each_pair's_order": {"agree": 3, "disagree": 0}}, "rev-vdW-DF2 against r²SCAN+rVV10": {"on_each_member's_sign": {"agree": 3, "disagree": 0}, "on_each_pair's_order": {"agree": 3, "disagree": 0}, "mean_difference": 0.657, "mean_absolute_difference_as_percent_of_the_mean_size": 26.3, "mean_absolute_difference_in_changes_between_members_as_percent_of_their_mean_size": 0.4}, "RPBE against r²SCAN+rVV10": {"on_each_member's_sign": {"agree": 3, "disagree": 0}, "on_each_pair's_order": {"agree": 3, "disagree": 0}, "mean_difference": 0.173, "mean_absolute_difference_as_percent_of_the_mean_size": 12.6, "mean_absolute_difference_in_changes_between_members_as_percent_of_their_mean_size": 17.5}}}]}